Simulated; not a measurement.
{"series": "Light impurities in Pd₂Si, at Si vacancies", "what_changes": "the guest", "about": "These values are gathered from the members' own records, and the series may have further members that aren't given here. A pair of members is compared in the methods that have both. The methods disagree on it if two put it in opposite orders, each by more than any stated margin, and it's otherwise too close to tell if one is within that margin. Signs are counted likewise. A percentage is null where the mean size is within the margin. Agreement between methods doesn't show that they're right.", "quantities": [{"quantity": "the static solution energy from the guest's element, with the removed atom going to its own pure element, in eV", "methods_and_checks": ["Calculated in VASP, in an ideal crystal, at r²SCAN's structures, which began from learned potentials' searches. The other methods are single points. We found no sound measurement for this sort of guest and host, so these values are unchecked."], "members": [{"member": "H", "note": "The guest's element is taken as H₂ gas. Si has 2 kinds of site, and its lowest vacancy found is on the Wyckoff site 2c with or without the guest.", "r²SCAN": 2.26, "r²SCAN+rVV10": 2.4, "PBEsol": 2.71, "RPBE": 2.25}, {"member": "He", "note": "The guest's element is taken as He gas. Si has 2 kinds of site, and its lowest vacancy found is on the Wyckoff site 2c with or without the guest.", "r²SCAN": 3.56, "r²SCAN+rVV10": 3.77, "PBEsol": 4.23, "RPBE": 3.43}, {"member": "B", "note": "The guest's element is taken as α-rhombohedral B. Si has 2 kinds of site, and its lowest vacancy found is on the Wyckoff site 2c alone, and on the site 1b with the guest, so the binding energy includes that move.", "r²SCAN": 1.78, "r²SCAN+rVV10": 1.77, "PBEsol": 1.78, "RPBE": 1.74}, {"member": "C", "note": "The guest's element is taken as diamond, which is not its standard state. Si has 2 kinds of site, and its lowest vacancy found is on the Wyckoff site 2c with or without the guest.", "r²SCAN": 4.23, "r²SCAN+rVV10": 4.3, "PBEsol": 4.54, "RPBE": 4.13}, {"member": "N", "note": "The guest's element is taken as N₂ gas. Si has 2 kinds of site, and its lowest vacancy found is on the Wyckoff site 2c with or without the guest. That vacancy isn't a plain one: with the guest a host atom leaves its site.", "r²SCAN": 3.65, "r²SCAN+rVV10": 3.73, "PBEsol": 4.26, "RPBE": 3.89}, {"member": "O", "note": "The guest's element is taken as O₂ gas. Si has 2 kinds of site, and its lowest vacancy found is on the Wyckoff site 2c with or without the guest. That vacancy isn't a plain one: with the guest a host atom leaves its site.", "r²SCAN": 1.12, "r²SCAN+rVV10": 1.22, "PBEsol": 2.03, "RPBE": 1.41}, {"member": "F", "note": "The guest's element is taken as F₂ gas. Si has 2 kinds of site, and its lowest vacancy found is on the Wyckoff site 2c with or without the guest. That vacancy isn't a plain one: with the guest a host atom leaves its site.", "r²SCAN": 0.31, "r²SCAN+rVV10": 0.47, "PBEsol": 1.41, "RPBE": 0.61}, {"member": "P", "note": "The guest's element is taken as P₂ gas, which is not its standard state. Si has 2 kinds of site, and its lowest vacancy found is on the Wyckoff site 2c with or without the guest.", "r²SCAN": -0.46, "r²SCAN+rVV10": -0.62, "PBEsol": -0.51, "RPBE": -0.05}, {"member": "S", "note": "The guest's element is taken as S₂ gas, which is not its standard state. Si has 2 kinds of site, and its lowest vacancy found is on the Wyckoff site 2c with or without the guest.", "r²SCAN": 0.72, "r²SCAN+rVV10": 0.59, "PBEsol": 0.83, "RPBE": 1.1}, {"member": "Cl", "note": "The guest's element is taken as Cl₂ gas. Si has 2 kinds of site, and its lowest vacancy found is on the Wyckoff site 2c with or without the guest.", "r²SCAN": 2.08, "r²SCAN+rVV10": 2.06, "PBEsol": 2.68, "RPBE": 2.47}, {"member": "Ar", "note": "The guest's element is taken as Ar gas. Si has 2 kinds of site, and its lowest vacancy found is on the Wyckoff site 2c with or without the guest. Its own record lists a doubt.", "r²SCAN": 5.75, "r²SCAN+rVV10": 5.86, "PBEsol": 6.5, "RPBE": 5.88}, {"member": "Br", "note": "The guest's element is taken as Br₂ gas, which is not its standard state. Si has 2 kinds of site, and its lowest vacancy found is on the Wyckoff site 2c with or without the guest. Its own record lists a doubt.", "r²SCAN": 2.47, "r²SCAN+rVV10": 2.42, "PBEsol": 2.84, "RPBE": 2.76}, {"member": "I", "note": "The guest's element is taken as I₂ gas, which is not its standard state. Si has 2 kinds of site, and its lowest vacancy found is on the Wyckoff site 2c with or without the guest. Its own record lists a doubt.", "r²SCAN": 2.89, "r²SCAN+rVV10": 2.78, "PBEsol": 2.96, "RPBE": 3.06}], "agreement": {"margin": 0.03, "all methods": {"on_each_member's_sign": {"agree": 13, "disagree": 0}, "on_each_pair's_order": {"agree": 73, "disagree": 4, "too_close_to_tell": 1}}, "r²SCAN+rVV10 against r²SCAN": {"on_each_member's_sign": {"agree": 13, "disagree": 0}, "on_each_pair's_order": {"agree": 76, "disagree": 1, "too_close_to_tell": 1}, "mean_difference": 0.03, "mean_absolute_difference_as_percent_of_the_mean_size": 4.3, "mean_absolute_difference_in_changes_between_members_as_percent_of_their_mean_size": 7.0}, "PBEsol against r²SCAN": {"on_each_member's_sign": {"agree": 13, "disagree": 0}, "on_each_pair's_order": {"agree": 74, "disagree": 2, "too_close_to_tell": 2}, "mean_difference": 0.454, "mean_absolute_difference_as_percent_of_the_mean_size": 19.2, "mean_absolute_difference_in_changes_between_members_as_percent_of_their_mean_size": 21.2}, "RPBE against r²SCAN": {"on_each_member's_sign": {"agree": 13, "disagree": 0}, "on_each_pair's_order": {"agree": 77, "disagree": 1}, "mean_difference": 0.178, "mean_absolute_difference_as_percent_of_the_mean_size": 9.2, "mean_absolute_difference_in_changes_between_members_as_percent_of_their_mean_size": 11.1}}}, {"quantity": "the static binding energy of an interstitial guest to the vacancy, positive where they attract, in eV", "methods_and_checks": ["Calculated in VASP, in an ideal crystal, at r²SCAN's structures, which began from learned potentials' searches. The other methods are single points. We found no sound measurement for this sort of guest and host, so these values are unchecked."], "members": [{"member": "H", "note": "Si has 2 kinds of site, and its lowest vacancy found is on the Wyckoff site 2c with or without the guest.", "r²SCAN": 0.77, "r²SCAN+rVV10": 0.8, "PBEsol": 0.75, "RPBE": 0.65}, {"member": "He", "note": "Si has 2 kinds of site, and its lowest vacancy found is on the Wyckoff site 2c with or without the guest.", "r²SCAN": 1.01, "r²SCAN+rVV10": 1.11, "PBEsol": 1.3, "RPBE": 0.93}, {"member": "B", "note": "Si has 2 kinds of site, and its lowest vacancy found is on the Wyckoff site 2c alone, and on the site 1b with the guest, so the binding energy includes that move.", "r²SCAN": 1.54, "r²SCAN+rVV10": 1.74, "PBEsol": 2.16, "RPBE": 1.33}, {"member": "C", "note": "Si has 2 kinds of site, and its lowest vacancy found is on the Wyckoff site 2c with or without the guest.", "r²SCAN": 0.59, "r²SCAN+rVV10": 0.74, "PBEsol": 1.02, "RPBE": 0.37}, {"member": "N", "note": "Si has 2 kinds of site, and its lowest vacancy found is on the Wyckoff site 2c with or without the guest. That vacancy isn't a plain one: with the guest a host atom leaves its site.", "r²SCAN": 0.62, "r²SCAN+rVV10": 0.65, "PBEsol": 0.66, "RPBE": 0.44}, {"member": "O", "note": "Si has 2 kinds of site, and its lowest vacancy found is on the Wyckoff site 2c with or without the guest. That vacancy isn't a plain one: with the guest a host atom leaves its site.", "r²SCAN": 0.62, "r²SCAN+rVV10": 0.73, "PBEsol": 0.79, "RPBE": 0.56}, {"member": "F", "note": "Si has 2 kinds of site, and its lowest vacancy found is on the Wyckoff site 2c with or without the guest. That vacancy isn't a plain one: with the guest a host atom leaves its site.", "r²SCAN": 0.7, "r²SCAN+rVV10": 0.77, "PBEsol": 0.87, "RPBE": 0.62}, {"member": "P", "note": "Si has 2 kinds of site, and its lowest vacancy found is on the Wyckoff site 2c with or without the guest.", "r²SCAN": 2.39, "r²SCAN+rVV10": 2.58, "PBEsol": 2.83, "RPBE": 2.01}, {"member": "S", "note": "Si has 2 kinds of site, and its lowest vacancy found is on the Wyckoff site 2c with or without the guest.", "r²SCAN": 2.32, "r²SCAN+rVV10": 2.52, "PBEsol": 2.78, "RPBE": 1.94}, {"member": "Cl", "note": "Si has 2 kinds of site, and its lowest vacancy found is on the Wyckoff site 2c with or without the guest.", "r²SCAN": 2.38, "r²SCAN+rVV10": 2.55, "PBEsol": 2.79, "RPBE": 2.03}, {"member": "Ar", "note": "Si has 2 kinds of site, and its lowest vacancy found is on the Wyckoff site 2c with or without the guest. Its own record lists a doubt.", "r²SCAN": 2.2, "r²SCAN+rVV10": 2.31, "PBEsol": 2.54, "RPBE": 1.95}, {"member": "Br", "note": "Si has 2 kinds of site, and its lowest vacancy found is on the Wyckoff site 2c with or without the guest. Its own record lists a doubt.", "r²SCAN": 2.62, "r²SCAN+rVV10": 2.79, "PBEsol": 3.07, "RPBE": 2.25}, {"member": "I", "note": "Si has 2 kinds of site, and its lowest vacancy found is on the Wyckoff site 2c with or without the guest. Its own record lists a doubt.", "r²SCAN": 3.01, "r²SCAN+rVV10": 3.2, "PBEsol": 3.48, "RPBE": 2.58}], "agreement": {"margin": 0.03, "all methods": {"on_each_member's_sign": {"agree": 13, "disagree": 0}, "on_each_pair's_order": {"agree": 68, "disagree": 6, "too_close_to_tell": 4}}, "r²SCAN+rVV10 against r²SCAN": {"on_each_member's_sign": {"agree": 13, "disagree": 0}, "on_each_pair's_order": {"agree": 71, "disagree": 0, "too_close_to_tell": 7}, "mean_difference": 0.132, "mean_absolute_difference_as_percent_of_the_mean_size": 8.3, "mean_absolute_difference_in_changes_between_members_as_percent_of_their_mean_size": 6.8}, "PBEsol against r²SCAN": {"on_each_member's_sign": {"agree": 13, "disagree": 0}, "on_each_pair's_order": {"agree": 69, "disagree": 4, "too_close_to_tell": 5}, "mean_difference": 0.328, "mean_absolute_difference_as_percent_of_the_mean_size": 20.8, "mean_absolute_difference_in_changes_between_members_as_percent_of_their_mean_size": 20.5}, "RPBE against r²SCAN": {"on_each_member's_sign": {"agree": 13, "disagree": 0}, "on_each_pair's_order": {"agree": 72, "disagree": 0, "too_close_to_tell": 6}, "mean_difference": -0.239, "mean_absolute_difference_as_percent_of_the_mean_size": 15.0, "mean_absolute_difference_in_changes_between_members_as_percent_of_their_mean_size": 14.8}}}]}